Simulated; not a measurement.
{"property": "segregation of a dopant, solute or vacancy to a planar fault", "host": "Ag", "host_structure": "fcc", "fault": "top of the slip by 1/6[1 1 -2] on (1 1 1)", "guest": "Sc on a site of Ag", "series": ["Guests on sites of Ag at the top of the slip by 1/6[1 1 -2] on (1 1 1) in fcc Ag"], "definition": "A segregation energy is that of the cell with the guest at a site, less that with it at the reference, 10.7 Å from the fault's middle. A negative one means that the fault binds the guest. The crystal has slipped by 0.52 of the vector, where its energy is highest, so a negative one lowers the barrier to slip.", "method": "r²SCAN, with plane waves and PAW, in a fixed periodic cell of 108 sites, in which the faults lie 21 Å apart and the guest 10.1 Å from its images. The learned potential PET-MAD, which knows no charge, relaxed 15 starts, with the guest or its neighbours pushed off each site. r²SCAN relaxed every atom, from each ideal site, keeping each start's symmetry, with each atomic plane's centre held sideways. The plane waves faded out smoothly about a cutoff of 420 eV, with Gaussian smearing of 0.2 eV, and energies are taken to zero width. It was relaxed on 4×4×1 k-points, and its energy is on 6×6×2. The DFT code's search for lower electronic states ran on each final structure, on the coarser mesh, and included magnetic ones. PBEsol and RPBE repeated the main sites as single points on r²SCAN's structures, at 330 and 330 eV. The structures were scaled by 0.988 for PBEsol and 1.026 for RPBE, which brings the pure host to that functional's own volume. There is no spin–orbit coupling, and no vibration or temperature. Neighbours are listed out to 3.54 Å, or to 1.22 times the nearest one's distance if that is more.", "known_errors": "These segregation energies haven't been checked against measurements. Wider or longer cells, or denser k-meshes, moved the energies of ten substitutional solutes in nonmagnetic elemental metals by 0.005 eV (5%) on average, and at most by 0.02. Larger cells weren't tried in compounds. A search with three times the starts and no symmetry changed one of 13 cases drawn at random, none of them an interstitial, by over 0.01 eV. That was Ni in TiN, by 0.06, which can leave its site in several directions. A metal's expansion is an estimate, corrected by the finer mesh's stress and a guessed stiffness, and can differ by 0.05 Å from its relaxed structure's.", "segregation_energy_on_the_site_nearest_the_fault's_middle_eV": {"r2SCAN": -0.006, "PBEsol": -0.009, "RPBE": -0.001}, "agreement": "Every method is within 0.01 of zero.", "sites": [{"height_ang": -1.22, "segregation_energy_eV": {"r2SCAN": -0.006, "PBEsol": -0.009, "RPBE": -0.001}, "r2SCAN": {"without_the_guest": {"neighbours_ang": "2 Ag at 2.839, 9 Ag at 2.904, 1 Ag at 3.479, 1 Ag at 3.527", "bader_charge_e": 0.0}, "neighbours_ang": "2 Ag at 2.861, 2 Ag at 2.910, 4 Ag at 2.927, 3 Ag at 2.950, 1 Ag at 3.420, 1 Ag at 3.457", "move_off_the_site_ang": 0.04, "bader_charge_e": 1.6, "segregation_on_the_coarser_mesh_eV": -0.019}}, {"height_ang": -3.59, "segregation_energy_eV": {"r2SCAN": -0.003, "PBEsol": -0.001, "RPBE": -0.005}, "r2SCAN": {"without_the_guest": {"neighbours_ang": "12 Ag at 2.903", "bader_charge_e": 0.0}, "neighbours_ang": "4 Ag at 2.916, 2 Ag at 2.919, 5 Ag at 2.926, 1 Ag at 2.930", "move_off_the_site_ang": 0.01, "bader_charge_e": 1.6, "segregation_on_the_coarser_mesh_eV": -0.006}}, {"height_ang": -5.96, "segregation_energy_eV": {"r2SCAN": 0.003}, "r2SCAN": {"without_the_guest": {"neighbours_ang": "12 Ag at 2.903", "bader_charge_e": 0.0}, "neighbours_ang": "6 Ag at 2.916, 6 Ag at 2.925", "move_off_the_site_ang": 0.0, "bader_charge_e": 1.6, "segregation_on_the_coarser_mesh_eV": 0.009}}, {"height_ang": -8.33, "segregation_energy_eV": {"r2SCAN": 0.002}, "r2SCAN": {"without_the_guest": {"neighbours_ang": "12 Ag at 2.903", "bader_charge_e": 0.0}, "neighbours_ang": "6 Ag at 2.916, 6 Ag at 2.925", "move_off_the_site_ang": 0.0, "bader_charge_e": 1.6, "segregation_on_the_coarser_mesh_eV": 0.004}}, {"height_ang": -10.7, "role": "the reference", "stands_at_eV": 0.0, "r2SCAN": {"without_the_guest": {"neighbours_ang": "12 Ag at 2.903", "bader_charge_e": 0.0}, "neighbours_ang": "6 Ag at 2.916, 6 Ag at 2.925", "move_off_the_site_ang": 0.0, "bader_charge_e": 1.6}}], "change_in_the_fault's_energy_for_each_percent_of_those_sites_mJ_per_m2": {"about": "It's an estimate for dilute guests spread at random, with no segregation. One part sums the energies on the 6 atomic planes of Ag nearest the fault, and is uncertain by about 0.7, from the reference alone. The other is from the fault's own stress, as each per cent changes the lattice by +0.065%, taken as alike along all axes.", "r2SCAN": 0.2, "its_parts": {"from_the_sites": -0.2, "from_the_lattice": 0.5}}, "relaxation_volume_at_the_reference_from_the_cell's_pressure_r2SCAN_ang3": 3.4, "clean_fault_r2SCAN": {"energy_mJ_per_m2": 103, "expansion_along_the_normal_ang": 0.07, "volume_for_each_site_ang3": 17.36}, "perfect_crystal_r2SCAN": {"space_group": "Fm-3m (225)", "unstrained_cell_to_which_the_indices_refer": {"a_ang": 4.105, "b_ang": 4.105, "c_ang": 4.105, "alpha": 90.0, "beta": 90.0, "gamma": 90.0}, "bulk_modulus_at_fixed_shape_and_sites_GPa": 103}, "structures_r2SCAN": {"about": "The atoms are those nearest the guest, in Å from it, with z along the fault's normal.", "cell_ang": [[8.708, -5.028, 0.0], [0.0, 10.055, 0.0], [0.755, 0.436, 21.407]], "at_a_height_of_-1.22_ang": ["Sc 0.000 0.000 0.000", "Ag 0.766 -1.268 2.447", "Ag -0.715 1.297 2.447", "Ag 1.457 -2.519 -0.026", "Ag -1.453 2.522 -0.026", "Ag 1.455 2.537 -0.051", "Ag 2.924 -0.008 -0.051", "Ag -1.469 -2.534 -0.050", "Ag -2.929 -0.006 -0.050", "Ag 1.455 -0.845 -2.422", "Ag -0.004 1.682 -2.422", "Ag -1.460 -0.843 -2.422", "Ag -2.127 -1.228 2.380", "Ag 2.174 1.255 2.377", "Ag 2.889 1.668 -2.411", "Ag -0.001 -3.340 -2.408", "Ag -2.893 1.670 -2.408", "Ag -0.692 -3.751 2.402", "Ag -3.594 1.276 2.402", "Ag 3.652 -1.246 2.405", "Ag 0.747 3.786 2.405", "Ag -0.701 -0.405 4.784", "Ag 2.213 -3.772 2.411", "Ag -2.160 3.802 2.411", "Ag 4.346 2.509 -0.042", "Ag -0.003 -5.025 -0.041", "Ag -4.354 2.510 -0.041", "Ag 2.909 -3.355 -2.416", "Ag -1.450 4.197 -2.416", "Ag -4.367 -0.847 -2.422"], "at_the_reference": ["Sc 0.000 0.000 0.000", "Ag 1.458 2.525 0.000", "Ag 2.916 0.000 0.000", "Ag -1.458 -2.525 0.000", "Ag -2.916 0.000 0.000", "Ag 1.458 -2.526 0.000", "Ag -1.458 2.526 0.000", "Ag 0.000 -1.688 2.389", "Ag 1.462 -0.844 -2.389", "Ag -1.462 0.844 2.389", "Ag 0.000 1.688 -2.389", "Ag 1.461 0.844 2.390", "Ag -1.461 -0.844 -2.390", "Ag 2.894 1.671 -2.371", "Ag -2.894 -1.671 2.371", "Ag 0.000 -3.342 -2.371", "Ag 2.895 -1.671 2.371", "Ag -2.895 1.671 -2.371", "Ag 0.000 3.342 2.371", "Ag 4.354 2.514 0.000", "Ag 0.000 5.028 0.000", "Ag -4.354 2.514 0.000", "Ag 2.910 3.355 2.377", "Ag -4.361 -0.843 -2.377", "Ag 4.361 0.843 2.377", "Ag -2.910 -3.355 -2.377", "Ag 1.451 -0.839 4.751", "Ag 0.001 -1.676 -4.751", "Ag 1.450 -4.198 2.377", "Ag 2.911 -3.355 -2.377"]}, "run_times": ["r²SCAN relaxation of the perfect crystal, in the DFT code (1 atoms): 11 s on 8 vCPUs (AMD EPYC).", "r²SCAN single points of the perfect crystal, in the DFT code (9 atoms): 43 s on 8 vCPUs (AMD EPYC).", "r²SCAN relaxations and single points along a slip, in the DFT code, 2 runs (9 atoms): 97 to 761 s each on 16 vCPUs (AMD EPYC).", "a search of a guest's sites and forms on the learned potential PET-MAD (108 atoms): 44 s on 16 vCPUs (AMD EPYC).", "r²SCAN runs of the wide cell without a guest, in the DFT code, 2 runs (108 atoms): 80 to 490 s each on 16 vCPUs (AMD EPYC, AMD EPYC 9755).", "r²SCAN relaxation and single point of a guest at one site, in the DFT code, 5 runs (108 atoms): 930 to 4,401 s each on 16 vCPUs (AMD EPYC 9755, Intel Xeon, Intel Xeon 6975P-C).", "PBEsol search for the perfect crystal's volume, in the DFT code (1 atoms): 5 s on 8 vCPUs (AMD EPYC).", "PBEsol single points on r²SCAN's structures, in the DFT code, 3 runs (108 atoms): 300 to 476 s each on 16 vCPUs (Intel Xeon, Intel Xeon 6975P-C).", "RPBE search for the perfect crystal's volume, in the DFT code (1 atoms): 6 s on 8 vCPUs (AMD EPYC).", "RPBE single points on r²SCAN's structures, in the DFT code, 3 runs (108 atoms): 325 to 666 s each on 16 vCPUs (AMD EPYC 9755, Intel Xeon)."]}